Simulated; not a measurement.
{"property": "segregation of a dopant, solute or vacancy to a planar fault", "host": "InAs", "host_structure": "zinc-blende", "fault": "antiphase boundary on (1 1 0)", "guest": "Mg on a site of In, at a charge of −1", "series": ["Guests on sites of In at the antiphase boundary on (1 1 0) in zinc-blende InAs"], "definition": "A segregation energy is that of the cell with the guest at a site, less that with it at the reference, 7.5 Å from the fault's middle. A negative one means that the fault binds the guest. The two elements change places across the boundary, so that as built like atoms bond, as many of each. As the clean fault relaxed, its two sides moved 0.6 Å sideways from the ideal structure's. The cell has a uniform background of opposite charge, and no free carriers. The record is for this charge alone, which needn't be the stable one.", "method": "r²SCAN, with plane waves and PAW, in a fixed periodic cell of 128 sites, in which the faults lie 17 Å apart and the guest 10.6 Å from its images. The learned potential PET-MAD, which knows no charge, relaxed 16 starts, with the guest or its neighbours pushed off each site. r²SCAN relaxed every atom, from each ideal site, shaken and without symmetry. The plane waves faded out smoothly about a cutoff of 390 eV, with Gaussian smearing of 0.01 eV, and energies are taken to zero width. The k-mesh was 2×2×1, shifted off Γ. The DFT code's search for lower electronic states ran on each final structure, and included magnetic ones. HSE06 and PBEsol repeated the main sites as single points on r²SCAN's structures, at 300 and 300 eV. The structures were scaled by 0.996 for PBEsol, which brings the pure host to that functional's own volume. There is no spin–orbit coupling, and no vibration or temperature. Neighbours are listed out to 3.23 Å, or to 1.22 times the nearest one's distance if that is more.", "known_errors": "No segregation energy has been checked against a measurement. Wider or longer cells moved ten guests' energies by 0.003 eV (3%) on average, and at most by 0.019. A search with about three times the starts, and harder shakes, changed one of 32 cases drawn at random by over 0.01 eV: an interstitial H, by 0.08. None of those guests had a lone pair.", "segregation_energy_on_the_site_nearest_the_fault's_middle_eV": {"r2SCAN": 0.447, "HSE06": 0.44, "PBEsol": 0.373}, "agreement": "The methods agree on the sign. They span 0.074, or 18% of their mean size.", "lowest_site_near_the_fault": {"height_ang": -3.22, "segregation_energy_eV": {"r2SCAN": -0.047, "HSE06": -0.052, "PBEsol": -0.053}}, "sites": [{"height_ang": -1.04, "segregation_energy_eV": {"r2SCAN": 0.447, "HSE06": 0.44, "PBEsol": 0.373}, "r2SCAN": {"without_the_guest": {"neighbours_ang": "1 As at 2.645, 2 As at 2.674, 1 In at 2.766", "bader_charge_e": 0.59}, "neighbours_ang": "1 As at 2.579, 2 As at 2.597, 1 In at 2.761", "move_off_the_site_ang": 0.21, "bader_charge_e": 1.55, "gap_on_a_mesh_that_misses_the_band_edges_eV": 1.04}}, {"height_ang": -3.22, "segregation_energy_eV": {"r2SCAN": -0.047, "HSE06": -0.052, "PBEsol": -0.053}, "r2SCAN": {"without_the_guest": {"neighbours_ang": "2 As at 2.641, 1 As at 2.658, 1 As at 2.696", "bader_charge_e": 0.84}, "neighbours_ang": "2 As at 2.592, 1 As at 2.617, 1 As at 2.657", "move_off_the_site_ang": 0.02, "bader_charge_e": 1.59, "gap_on_a_mesh_that_misses_the_band_edges_eV": 1.14}}, {"height_ang": -5.46, "segregation_energy_eV": {"r2SCAN": 0.018}, "r2SCAN": {"without_the_guest": {"neighbours_ang": "2 As at 2.638, 2 As at 2.645", "bader_charge_e": 0.84}, "neighbours_ang": "4 As at 2.595", "move_off_the_site_ang": 0.02, "bader_charge_e": 1.59, "gap_on_a_mesh_that_misses_the_band_edges_eV": 1.19}}, {"height_ang": -7.54, "role": "the reference", "stands_at_eV": 0.0, "r2SCAN": {"without_the_guest": {"neighbours_ang": "3 As at 2.647, 1 As at 2.651", "bader_charge_e": 0.84}, "neighbours_ang": "2 As at 2.599, 2 As at 2.607", "move_off_the_site_ang": 0.01, "bader_charge_e": 1.59, "gap_on_a_mesh_that_misses_the_band_edges_eV": 1.25}}], "clean_fault_r2SCAN": {"energy_mJ_per_m2": 436, "expansion_along_the_normal_ang": 0.04, "volume_for_each_site_ang3": 28.57}, "perfect_crystal_r2SCAN": {"space_group": "F-43m (216)", "unstrained_cell_to_which_the_indices_refer": {"a_ang": 6.109, "b_ang": 6.109, "c_ang": 6.109, "alpha": 90.0, "beta": 90.0, "gamma": 90.0}, "bulk_modulus_at_fixed_shape_and_sites_GPa": 57, "unstrained_gap_eV": 0.09}, "structures_r2SCAN": {"about": "The atoms are those nearest the guest, in Å from it, with z along the fault's normal.", "cell_ang": [[8.64, -6.109, 0.0], [8.64, 6.109, 0.0], [0.0, 0.0, 34.639]], "at_a_height_of_-1.04_ang": ["Mg 0.000 0.000 0.000", "As -0.002 -1.504 -2.095", "As 2.163 1.432 0.108", "As -2.164 1.432 0.108", "In -0.001 -1.881 2.022", "As 2.173 2.577 2.272", "As -2.175 2.577 2.272", "In 2.132 -3.026 -2.026", "In -2.135 -3.026 -2.026", "In -0.001 -0.040 -4.259", "In 2.190 3.074 -1.997", "In -2.192 3.073 -1.997", "In 4.307 -0.133 0.149", "In -4.307 -0.133 0.149", "As 0.000 -0.647 4.428", "In -0.001 4.131 2.218", "As 2.128 -3.546 2.267", "As -2.130 -3.546 2.267"], "at_the_reference": ["Mg 0.000 0.000 0.000", "As -2.120 1.500 -0.078", "As 2.120 1.500 -0.078", "As 0.000 -1.508 -2.124", "As 0.000 -1.506 2.131", "In -2.128 -3.035 2.073", "In 2.127 -3.035 2.073", "In -2.181 3.053 2.025", "In 2.180 3.053 2.025", "In 0.000 0.005 4.275", "In 0.000 -0.029 -4.276", "In -4.299 0.045 -0.009", "In 4.299 0.045 -0.009", "In -2.126 -3.038 -2.239", "In 2.125 -3.038 -2.239", "In -2.182 3.049 -2.192", "In 2.182 3.050 -2.193"]}, "run_times": ["r²SCAN relaxation of the perfect crystal, in the DFT code (2 atoms): 10 s on 8 vCPUs (AMD EPYC).", "a search of a boundary's structures on the learned potential PET-MAD (32 atoms): 30 s on 16 vCPUs (AMD EPYC).", "r²SCAN relaxation of a fault, with single points of it and of the perfect crystal, in the DFT code (32 atoms): 606 s on 16 vCPUs (AMD EPYC 9755).", "a search of a guest's sites and forms on the learned potential PET-MAD (128 atoms): 45 s on 16 vCPUs (Intel Xeon).", "r²SCAN runs of the wide cell without a guest, in the DFT code, 2 runs (128 atoms): 78 to 507 s each on 16 vCPUs (Intel Xeon).", "r²SCAN relaxation and single point of a guest at one site, in the DFT code, 4 runs (128 atoms): 294 to 1,108 s each on 16 vCPUs (AMD EPYC, Intel Xeon).", "HSE06 single points on r²SCAN's structures, in the DFT code (128 atoms): 1,107 s on 32 vCPUs (AMD EPYC).", "PBEsol search for the perfect crystal's volume, in the DFT code (2 atoms): 4 s on 8 vCPUs (AMD EPYC).", "PBEsol single points on r²SCAN's structures, in the DFT code, 3 runs (128 atoms): 265 to 295 s each on 16 vCPUs (AMD EPYC 9755, Intel Xeon 6975P-C)."]}